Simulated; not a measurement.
{"property": "nucleation of a metal on a surface: a small cluster, flat against heaped", "metal": "Re", "atoms": 2, "substrate": "bare α-Al₂O₃(0001)", "series": ["Re clusters on bare α-Al₂O₃(0001), by the number of atoms", "Clusters of 2 atoms on bare α-Al₂O₃(0001), by the metal", "Clusters of 2 Re atoms, by the substrate"], "slab": "The slab was cut from the bulk crystal, with 4 Al–O₃–Al layers, of which the lowest is held. Its back is bare and relaxed. Its cell has 140 atoms.", "method": "Plane-wave PAW DFT, with a dipole correction, a 2×2 k-mesh and 0.03 eV of Gaussian smearing, from which the energies are extrapolated to none. r²SCAN+rVV10 (cutoff 570 eV) chose the structures. PBEsol (510 eV) and rev-vdW-DF2 (510 eV) relaxed those again wherever they give a value, with no wider search. All are on r²SCAN+rVV10's lattice. HSE06+D3(BJ) (510 eV) gives single points on r²SCAN+rVV10's structures. In the DFT code each final energy had a search for lower electronic states with collinear spins, which doesn't try every magnetic order. There is no spin–orbit, zero-point or thermal term, and no vibrations were calculated. The free atom is in each method's lowest state, which needn't be the real atom's.", "search": "The learned potentials PET-MAD-S v1.6.0 and PET-OMat-S v1.0.0 (with D3) and a third one relaxed 350 random, grown and altered starts, and any that split or came within 4.3 Å of its periodic image was dropped. r²SCAN+rVV10 at 450 eV on a 1×1 k-mesh shifted off Γ began to relax 12 of their low structures, and went on with 7, of which 2 had the full settings. A potential also chose some of the relaxations' steps, but every structure here ends on DFT's own forces (at most 0.06 eV/Å, or 0.08 in the other relaxed methods).", "definitions": "A cluster is heaped if an atom sits on top of others, or stands over 1.2 Å above one and clearly further from the slab, so an upright one counts. Any other is called flat, and can be tilted, puckered or even three-dimensional. Either may be a saddle. One under which a bond of the slab has parted counts apart, as reacted. Reactions, alloying and defects weren't searched for. But for their difference, the energies are of the lower of flat and heaped, and a positive binding is a gain.", "known_errors": "This method missed our own marks against measurements. In r²SCAN+rVV10, dimers' binding on metals had a median error of 47% (0.09 eV; always guessing the measured median gives 34%), too strong in 6 of 14, with the right sign in 10 of 11 changes over 0.1 eV. Lone atoms' binding, nearly all on metals, had a median error of 26% (0.53 eV; always guessing the measured median gives 15%), too strong in 21 of 26, with the right sign in 48 of 62 changes over 0.1 eV. Whether the flat cluster of six is the lower gave the observed wetting in 50 of 59 pairs, and wrongly said 'wets' in 9 and 'does not wet' in 0, while guessing that metals alone are wetted gets 50. No nitride, silica or passivated face was among these. A search of twice the effort from another seed, on 25 random pairs of this sort, ended over 0.1 eV lower for 8 of 129 structures and as much higher for 1 (by at most 1.2 eV, or 11% of that one's binding against free atoms). It found 6 forms that the first hadn't, and missed 3. With a denser mesh (and a metal one layer thicker) or a wider sheet, the binding per atom of 12 clusters of four against free atoms moved by at most 0.09 eV (2%). Heaped less flat moved by at most 0.11 eV (10% of its mean size), but for one case whose new search missed the lowest heap, by 2.0 eV.", "doubts": ["Some of these results are doubtful; see the notes after them."], "note": "Its flat form's atoms differ in height by 1.4 Å, so that form isn't a level layer.", "energies_eV": {"heaped less flat, for the whole cluster (positive if flat is lower)": {"r²SCAN+rVV10": 0.78, "PBEsol": 0.77, "rev-vdW-DF2": 0.74, "HSE06+D3(BJ)": 0.81}, "binding per atom, against lone adatoms": {"r²SCAN+rVV10": 1.94, "PBEsol": 2.72, "rev-vdW-DF2": 2.52, "HSE06+D3(BJ)": 1.65}, "binding of the last atom, against a lone adatom": {"r²SCAN+rVV10": 3.87, "PBEsol": 5.43, "rev-vdW-DF2": 5.04, "HSE06+D3(BJ)": 3.31}, "energy per atom over the bulk metal": {"r²SCAN+rVV10": 4.33, "PBEsol": 4.59, "rev-vdW-DF2": 4.25}, "binding per atom, against free atoms": {"r²SCAN+rVV10": 3.63, "PBEsol": 4.2, "rev-vdW-DF2": 3.83, "HSE06+D3(BJ)": 3.22}}, "agreement_on_the_sign": {"heaped less flat, for the whole cluster (positive if flat is lower)": "all 4 methods agree", "binding per atom, against lone adatoms": "all 4 methods agree"}, "structures_in_r²SCAN+rVV10": {"surface_cell_ang": [[12.58, 0.0], [-6.29, 10.89]], "flat": {"shape": "a line", "raised_atoms": 0, "distances_between_neighbours_ang": [2.15], "each_atom's_nearest_in_the_slab_ang": ["O 2.09, O 2.22, O 2.27", "Al 2.66"], "heights_over_the_clean_slab's_highest_atom_but_H_ang": [1.42, 2.82], "largest_move_of_a_slab_atom_but_H_ang": 0.54, "bader_charge_e": 0.02, "atoms'_Hirshfeld_moments_muB": [1.7, -1.9], "moment_of_the_cell_muB": 0.0, "highest_filled_and_lowest_empty_level_on_the_mesh_from_the_vacuum_eV": [-4.58, -2.84], "binding_within_the_cluster_lifted_off_and_frozen_eV": 2.99, "binding_of_that_frozen_cluster_to_the_slab_eV": 4.28, "distance_to_its_periodic_image_ang": 11.2, "atoms_from_its_middle_ang": ["Re 0.66 -0.49 -0.70", "Re -0.66 0.49 0.70"], "nearest_slab_atoms_ang": ["O -0.21 -1.30 -2.42", "O 0.63 1.07 -2.29", "O 2.27 -0.85 -2.25", "Al -0.93 1.73 -1.63", "Al 0.04 -2.91 -1.63", "Al 0.88 -0.35 -3.64", "O -2.13 0.69 -2.34"]}, "heaped": {"shape": "a line", "raised_atoms": 1, "distances_between_neighbours_ang": [2.16], "each_atom's_nearest_in_the_slab_ang": ["O 2.16, O 2.23, O 2.26", "Al 3.94"], "heights_over_the_clean_slab's_highest_atom_but_H_ang": [1.45, 3.6], "largest_move_of_a_slab_atom_but_H_ang": 0.52, "bader_charge_e": 0.15, "atoms'_Hirshfeld_moments_muB": [-1.1, 2.9], "moment_of_the_cell_muB": 2.0, "highest_filled_and_lowest_empty_level_on_the_mesh_from_the_vacuum_eV": [-4.18, -2.68], "binding_within_the_cluster_lifted_off_and_frozen_eV": 2.97, "binding_of_that_frozen_cluster_to_the_slab_eV": 3.52, "distance_to_its_periodic_image_ang": 12.5, "atoms_from_its_middle_ang": ["Re 0.07 -0.09 -1.07", "Re -0.07 0.09 1.07"], "nearest_slab_atoms_ang": ["O -0.86 -0.97 -2.81", "O 0.07 1.38 -2.75", "O 1.63 -0.56 -2.64", "Al -0.57 -2.57 -2.07", "Al -1.49 1.92 -2.12", "Al 0.26 -0.05 -4.04"]}}, "states_in_HSE06+D3(BJ)": {"flat": {"moment_of_the_cell_muB": 0.0, "highest_filled_and_lowest_empty_level_on_the_mesh_from_the_vacuum_eV": [-4.82, -2.51]}, "heaped": {"moment_of_the_cell_muB": 2.0, "highest_filled_and_lowest_empty_level_on_the_mesh_from_the_vacuum_eV": [-4.46, -2.36]}, "clean slab": {"band_edges_from_the_vacuum_on_a_3x3_mesh_through_Gamma_eV": [-7.36, -1.19]}, "D3's_part_of_heaped_less_flat_which_can_jump_with_coordination_eV": 0.14}, "lone_adatom": {"binding_against_the_free_atom_eV": {"r²SCAN+rVV10": 1.7, "PBEsol": 1.48, "rev-vdW-DF2": 1.31, "HSE06+D3(BJ)": 1.57}, "in_r²SCAN+rVV10": {"each_atom's_nearest_in_the_slab_ang": ["O 2.30, O 2.44, Al 2.59"], "heights_over_the_clean_slab's_highest_atom_but_H_ang": [1.81], "largest_move_of_a_slab_atom_but_H_ang": 0.43, "bader_charge_e": 0.05, "atoms'_Hirshfeld_moments_muB": [4.7], "moment_of_the_cell_muB": 5.0, "highest_filled_and_lowest_empty_level_on_the_mesh_from_the_vacuum_eV": [-4.76, -2.56]}}, "free_atom's_unpaired_electrons": {"r²SCAN+rVV10": 5.0, "PBEsol": 5.0, "rev-vdW-DF2": 5.0, "HSE06+D3(BJ)": 5.0}, "bulk_metal_cohesive_energy_eV": {"r²SCAN+rVV10": 7.96, "PBEsol": 8.79, "rev-vdW-DF2": 8.08}, "clean_slab_in_r²SCAN+rVV10": {"band_edges_from_the_vacuum_on_a_3x3_mesh_through_Gamma_eV": [-6.64, -1.28]}, "notes_on_the_results": {"doubts": ["The program questioned the state or energy of the flat cluster in HSE06+D3(BJ) (dispersion_reference_change) and the heaped cluster in HSE06+D3(BJ) (dispersion_reference_change)."]}, "run_times": ["relaxations with a learned potential, and not DFT, 5 runs (141 to 142 atoms): 1 to 12 s each on one shared H100.", "search for a cluster's structures on the learned potential PET-MAD-S v1.6.0, 2 runs (141 to 142 atoms): 656 to 1,178 s each on 8 vCPUs (AMD EPYC).", "search for a cluster's structures on the learned potential PET-OMat-S v1.0.0, 2 runs (141 to 142 atoms): 505 to 894 s each on 8 vCPUs (AMD EPYC).", "r²SCAN+rVV10 points of a first look at a cluster, in the DFT code, 6 runs (141 to 142 atoms): 259 to 1,233 s each on 8 vCPUs (AMD EPYC 9755, Intel Xeon).", "r²SCAN+rVV10 points of a first look at a cluster (first steps chosen on PET-MAD-S v1.6.0, corrected to them), in the DFT code, 5 runs (141 to 142 atoms): 242 to 534 s each on 8 vCPUs (AMD EPYC, AMD EPYC 9755, Intel Xeon).", "r²SCAN+rVV10 points of a first look at a cluster (first steps chosen on PET-OMat-S v1.0.0, corrected to them), in the DFT code, 9 runs (141 to 142 atoms): 200 to 590 s each on 8 vCPUs (AMD EPYC, AMD EPYC 9755, Intel Xeon).", "r²SCAN+rVV10 points that relax a cluster, in the DFT code, 2 runs (141 to 142 atoms): 162 to 529 s each on 8 vCPUs (Intel Xeon).", "r²SCAN+rVV10 points that relax a cluster (first steps chosen on PET-MAD-S v1.6.0, corrected to them), in the DFT code, 2 runs (142 atoms): 214 to 652 s each on 8 vCPUs (AMD EPYC 9755).", "r²SCAN+rVV10 points that relax a cluster (first steps chosen on PET-OMat-S v1.0.0, corrected to them), in the DFT code, 7 runs (141 to 142 atoms): 329 to 1,206 s each on 8 vCPUs (AMD EPYC, AMD EPYC 9755, Intel Xeon).", "r²SCAN+rVV10 points that relax a cluster, with the search for lower states, in the DFT code, 2 runs (141 to 142 atoms): 629 to 1,000 s each on 16 vCPUs (AMD EPYC 9755, Intel Xeon).", "r²SCAN+rVV10 points that relax a cluster, with the search for lower states (first steps chosen on PET-OMat-S v1.0.0, corrected to them), in the DFT code, 2 runs (141 to 142 atoms): 1,080 to 1,524 s each on 16 vCPUs (Intel Xeon, Intel Xeon Platinum 8488C).", "PBEsol points that relax a cluster, with the search for lower states, in the DFT code, 2 runs (141 to 142 atoms): 311 to 402 s each on 16 vCPUs (AMD EPYC, AMD EPYC 9755).", "rev-vdW-DF2 points that relax a cluster, with the search for lower states, in the DFT code, 2 runs (141 to 142 atoms): 213 to 463 s each on 16 vCPUs (AMD EPYC, Intel Xeon 6975P-C).", "HSE06+D3(BJ) single point of a cluster on its slab, with the search for lower states, in the DFT code, 2 runs (142 atoms): 51 to 67 s each on one H100.", "r²SCAN+rVV10 single points of a cluster lifted off its slab, with the search for lower states, in the DFT code, 2 runs (2 atoms): 107 to 196 s each on 8 vCPUs (AMD EPYC 9755).", "PBEsol points that relax a cluster, with the search for lower states (first steps chosen on PET-OMat-S v1.0.0, corrected to them), in the DFT code (142 atoms): 923 s on 16 vCPUs (Intel Xeon 6975P-C).", "rev-vdW-DF2 points that relax a cluster, with the search for lower states (first steps chosen on PET-OMat-S v1.0.0, corrected to them), in the DFT code (142 atoms): 728 s on 16 vCPUs (Intel Xeon 6975P-C).", "r²SCAN+rVV10 relaxation of a clean slab (140 atoms): 141 s on 16 vCPUs (AMD EPYC).", "test of whether clusters break a slab's bonds, on the learned potential PET-MAD-S v1.6.0 (144 atoms): 237 s on 4 vCPUs (Intel Xeon).", "test of whether clusters break a slab's bonds, on the learned potential PET-OMat-S v1.0.0 (144 atoms): 291 s on 4 vCPUs (AMD EPYC).", "drawing of a cluster's random starts, 14 runs (141 to 146 atoms): 3 to 5 s each on 4 vCPUs (AMD EPYC, Intel Xeon).", "PBEsol relaxation of a clean slab, 2 runs (140 atoms): 16 to 102 s each on 16 vCPUs (AMD EPYC).", "rev-vdW-DF2 relaxation of a clean slab, 2 runs (140 atoms): 31 to 101 s each on 16 vCPUs (AMD EPYC).", "HSE06+D3(BJ) single point of a cluster on its slab, with the search for lower states, in the DFT code (141 atoms): 1,667 s on 32 vCPUs (AMD EPYC 9755).", "r²SCAN+rVV10 single point of a clean slab, with the search for lower states, in the DFT code (140 atoms): 116 s on 16 vCPUs (AMD EPYC).", "r²SCAN+rVV10 states of a free atom in the DFT code (1 atoms): 43 s on 8 vCPUs (AMD EPYC).", "r²SCAN+rVV10 relaxation of a bulk metal in the DFT code (2 atoms): 18 s on 8 vCPUs (AMD EPYC).", "r²SCAN+rVV10 single point of a clean slab, for its band edges, in the DFT code (140 atoms): 9 s on one H200.", "PBEsol single point of a clean slab, with the search for lower states, in the DFT code (140 atoms): 68 s on 16 vCPUs (AMD EPYC).", "PBEsol states of a free atom in the DFT code (1 atoms): 14 s on 8 vCPUs (AMD EPYC).", "PBEsol relaxation of a bulk metal in the DFT code (2 atoms): 11 s on 8 vCPUs (AMD EPYC).", "rev-vdW-DF2 single point of a clean slab, with the search for lower states, in the DFT code (140 atoms): 81 s on 16 vCPUs (AMD EPYC).", "rev-vdW-DF2 states of a free atom in the DFT code (1 atoms): 25 s on 8 vCPUs (AMD EPYC).", "rev-vdW-DF2 relaxation of a bulk metal in the DFT code (2 atoms): 15 s on 8 vCPUs (AMD EPYC).", "HSE06+D3(BJ) single point of a clean slab, with the search for lower states, in the DFT code (140 atoms): 42 s on one H200.", "HSE06+D3(BJ) states of a free atom in the DFT code (1 atoms): 29 s on 8 vCPUs (AMD EPYC).", "HSE06+D3(BJ) single point of a clean slab, for its band edges, in the DFT code (140 atoms): 13 s on one H200."]}